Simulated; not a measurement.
{"formula": "Ra2SrPaO6", "space_group": "C2/m", "property": "Bader charges", "method": {"name": "r²SCAN, with Bader's analysis of the density", "program": "our DFT code", "known_error": "In our tests on over 100 crystals, our DFT code's and VASP's mean charges of an element differed by 0.01 e in the median, and by about 0.3 e at most, in perchlorates, where our DFT code's match a calculation with all the electrons."}, "notes": ["A Bader charge is not an oxidation state: in a salt it's usually smaller, and in an alloy it also counts how the atoms share the space.", "Our own script averages the atoms' charges, and gives any maximum of the density on a bond between two like atoms of a non-metal or metalloid to those atoms.", "Electrons between the atoms, as in an electride, count as an atom's unless the density has a maximum there.", "The values leave out spin–orbit coupling.", "The remaining notes are on the crystal's structure and ground state.", "Nearly all the compounds of Ra from which the hull is built are copies of like elements' compounds, so a missing competing phase is likelier than usual.", "Few compounds of Pa have been made, so a missing competing phase is likelier than usual.", "Without a U, r²SCAN can turn an insulating oxide or halide with moments into a metal.", "r²SCAN can give a metal moments that are too large, or that the real one lacks, and can choose the wrong order."], "caution": "The crystal's structure or ground state is in some doubt; see the notes after the results.", "structure": {"cell": {"a": 11.101, "b": 6.32, "c": 6.447, "beta": 125.32}, "sites": [["Ra", "4i", 0.2516, 0, 0.762], ["Sr", "2a", 0, 0, 0], ["Pa", "2d", 0, 0.5, 0.5], ["O", "4i", 0.269, 0, 0.3474], ["O", "8j", 0.0491, 0.2668, 0.7814]], "relaxed_in": "r²SCAN", "starting_structure": "a guess, made by putting other elements into another crystal's structure, with its cell estimated from like compounds, by learned potentials and a fit to DFT's volumes"}, "values": {"mean_charges_e": {"Ra": 1.62, "Sr": 1.59, "Pa": 2.88, "O": -1.29}, "mean_basin_volumes_Å3": {"Ra": 28.3, "Sr": 16.1, "Pa": 15.1, "O": 16.1}}, "ground_state": {"method": "r²SCAN", "program": "our DFT code", "energy_above_hull_meV_per_atom": 8, "magnetic_order": "ferromagnetic", "kind_of_order_is_decided_in_this_method": false}, "notes_on_the_results": {"notes": ["The remaining notes are on the crystal's structure and ground state.", "The crystal's relaxation began in space group P2_1/c with 20 atoms in the primitive cell, and ended within 0.03 Å of the higher symmetry of space group C2/m.", "The magnetic order is undecided, since the lowest states are too close to rank with confidence.", "Spin–orbit coupling takes the ground state's density of states at the Fermi level from 0.37 to 0.53 per eV per atom. So large a change may come from a sharp peak, and is then unreliable.", "Spin–orbit coupling takes the ground state's largest spin moment from 0.15 to 0.10 μB."]}, "run_times": {"this_property": ["Our DFT code, r²SCAN single point with Bader charges (20 atoms, 240 k-points, spin-polarised): 52 s on 16 vCPUs (AMD EPYC)."]}}